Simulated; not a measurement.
{"material": "amorphous Si₄₈La₂₇Ta₂₀Al₅ oxide", "family": "silicate, aluminate and oxynitride glasses", "design": {"Al": 5, "Mg": 0, "Sr": 0, "La": 27, "Y": 0, "Sc": 0, "Ta": 20, "Ti": 0, "nitrogen": 0}, "nominal_atomic_percent": {"Si": 16.33, "La": 9.18, "Ta": 6.8, "Al": 1.7, "O": 65.99}, "method": "One small cell of this glass, which a learned potential quenched from the melt. r²SCAN in the DFT code relaxed the atoms without spin, in a cell whose volume the potential had set, and HSE06 was run on the result. A gap lies between a cell's highest filled and lowest empty levels at Γ, so tail and defect states count. The formation energy is from the elements' crystals and O₂ and N₂ molecules, with no correction. The quench is many orders of magnitude faster than any real melt's, and the glass has no hydrogen or pores, so a deposited film may be denser or lighter. This composition may crystallise or unmix when it is really melted.", "check_against_measurements": "None of these values has been checked against measurements.", "atoms_in_the_cell": {"Al": 2, "La": 7, "O": 52, "Si": 13, "Ta": 5}, "shows_crystalline_order": false, "formation_energy_ev_per_atom": -3.166, "r2scan_gap_ev": 4.542, "hse06_gap_ev": 5.703, "relaxation": {"converged": true, "steps": 11, "energy_change_ev": -0.202, "largest_force_left_ev_per_angstrom": 0.03}, "structure_from_the_learned_potential": {"cubic_cell_side_angstrom": 10.485, "positions_angstrom": {"Al": [[4.099, 8.285, 6.441], [2.706, 2.999, 8.668]], "La": [[9.165, 9.743, 6.415], [7.258, 6.913, 3.81], [6.969, 1.953, 8.323], [2.223, 7.142, 9.509], [8.369, 2.358, 1.838], [2.09, 0.407, 0.381], [9.936, 2.672, 5.659]], "O": [[0.948, 6.483, 2.417], [4.111, 4.756, 6.252], [2.603, 8.237, 3.405], [4.598, 7.421, 10.211], [5.411, 8.435, 7.584], [0.152, 8.072, 5.676], [0.107, 9.0, 2.934], [9.547, 0.693, 4.159], [5.83, 2.89, 5.838], [1.712, 8.512, 0.94], [8.314, 6.935, 6.853], [6.589, 4.782, 7.471], [8.109, 9.862, 8.488], [1.434, 5.297, 5.976], [9.505, 5.868, 4.223], [3.188, 9.757, 6.357], [1.298, 2.17, 9.288], [1.587, 2.483, 4.603], [8.582, 10.326, 1.873], [6.275, 5.349, 4.889], [5.271, 0.583, 8.705], [0.416, 6.851, 8.11], [1.182, 1.647, 2.055], [4.864, 9.555, 2.869], [6.448, 9.249, 0.086], [4.844, 7.04, 2.458], [9.562, 3.003, 0.002], [2.938, 3.594, 2.517], [6.175, 1.22, 3.698], [9.239, 4.689, 7.071], [2.55, 4.73, 8.35], [4.347, 5.158, 0.716], [0.709, 0.653, 6.306], [8.009, 2.988, 4.249], [3.649, 0.945, 4.308], [3.8, 2.724, 10.013], [8.866, 7.958, 0.27], [4.227, 1.291, 1.769], [6.791, 6.423, 1.056], [8.14, 5.747, 9.375], [0.249, 3.939, 2.909], [3.204, 9.381, 9.378], [7.559, 1.201, 10.408], [3.074, 2.155, 7.185], [9.39, 1.976, 8.005], [4.794, 7.88, 4.883], [7.589, 1.129, 6.077], [9.091, 5.63, 1.577], [6.159, 3.293, 1.589], [10.161, 0.379, 10.074], [8.258, 8.931, 4.174], [3.121, 6.994, 7.159]], "Si": [[10.155, 1.947, 9.444], [8.287, 6.455, 0.356], [4.731, 0.65, 3.176], [1.307, 8.078, 2.432], [5.68, 4.504, 6.081], [4.202, 8.192, 3.432], [10.213, 5.496, 2.81], [6.899, 2.03, 4.92], [9.261, 9.875, 3.279], [2.795, 5.419, 6.88], [5.159, 6.525, 0.923], [8.027, 5.582, 7.738], [1.555, 2.868, 3.018]], "Ta": [[4.374, 3.274, 1.237], [8.285, 9.87, 10.365], [5.104, 9.292, 9.202], [10.343, 6.432, 6.396], [2.513, 0.954, 5.892]]}}, "structure_relaxed_by_dft": {"cubic_cell_side_angstrom": 10.485, "positions_angstrom": {"Al": [[4.075, 8.324, 6.46], [2.69, 3.026, 8.657]], "La": [[9.159, 9.761, 6.41], [7.36, 6.865, 3.708], [6.95, 1.901, 8.325], [2.242, 7.138, 9.614], [8.417, 2.297, 1.823], [2.079, 0.437, 0.37], [9.901, 2.697, 5.662]], "O": [[0.954, 6.467, 2.276], [4.133, 4.838, 6.213], [2.592, 8.165, 3.401], [4.608, 7.432, 10.234], [5.413, 8.462, 7.589], [0.151, 8.081, 5.783], [0.088, 8.919, 3.007], [9.555, 0.68, 4.142], [5.822, 2.941, 5.812], [1.695, 8.586, 0.961], [8.365, 6.952, 6.906], [6.574, 4.818, 7.467], [8.064, 9.88, 8.479], [1.44, 5.299, 6.02], [9.564, 5.9, 4.169], [3.188, 9.823, 6.372], [1.274, 2.193, 9.243], [1.568, 2.51, 4.633], [8.623, 10.263, 1.857], [6.356, 5.385, 4.889], [5.241, 0.568, 8.824], [0.425, 6.797, 8.202], [1.219, 1.651, 2.075], [4.802, 9.566, 2.851], [6.464, 9.192, 0.089], [4.907, 7.071, 2.473], [9.528, 2.975, 10.452], [2.997, 3.582, 2.585], [6.123, 1.234, 3.701], [9.229, 4.677, 7.042], [2.6, 4.761, 8.357], [4.307, 5.184, 0.788], [0.714, 0.68, 6.343], [8.0, 2.982, 4.222], [3.578, 0.942, 4.27], [3.779, 2.756, 10.012], [8.875, 7.902, 0.216], [4.236, 1.312, 1.745], [6.793, 6.382, 1.016], [8.161, 5.682, 9.36], [0.294, 3.943, 2.872], [3.185, 9.332, 9.364], [7.536, 1.136, 10.428], [3.093, 2.191, 7.172], [9.359, 1.941, 7.981], [4.754, 7.898, 4.904], [7.556, 1.15, 6.064], [9.074, 5.587, 1.57], [6.169, 3.298, 1.523], [10.158, 0.37, 10.039], [8.245, 8.92, 4.192], [3.095, 7.035, 7.198]], "Si": [[10.142, 1.924, 9.406], [8.296, 6.41, 0.326], [4.685, 0.663, 3.165], [1.295, 8.062, 2.427], [5.706, 4.553, 6.055], [4.198, 8.188, 3.437], [10.245, 5.483, 2.767], [6.873, 2.051, 4.901], [9.257, 9.844, 3.289], [2.813, 5.46, 6.889], [5.166, 6.534, 0.942], [8.033, 5.569, 7.723], [1.597, 2.872, 3.037]], "Ta": [[4.379, 3.279, 1.235], [8.258, 9.847, 10.339], [5.087, 9.265, 9.22], [10.37, 6.446, 6.492], [2.487, 0.995, 5.889]]}}, "run_times": ["a learned potential's quench at 7 K/ps in LAMMPS, 4 melts to a run, 4 runs (397 atoms): 3,616 to 3,675 s each on 4 vCPUs (AMD EPYC).", "a learned potential's quench of 6 small cells in LAMMPS (80 atoms): 272 s on 4 vCPUs (AMD EPYC).", "r²SCAN relaxation, 6 runs (79 to 80 atoms): 74 to 108 s each on 16 vCPUs (AMD EPYC).", "r²SCAN single point, 6 runs (79 to 80 atoms): 10 to 20 s each on 16 vCPUs (AMD EPYC, Intel Xeon).", "HSE06 single point, 6 runs (79 to 80 atoms): 22 to 63 s each on 16 vCPUs (AMD EPYC, Intel Xeon)."]}